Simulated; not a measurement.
{"formula": "Cs4GeBr6", "space_group": "R-3c", "property": "effective masses", "method": {"name": "r²SCAN+rVV10 without spin–orbit coupling or phonons, as the bare bands' conductivity masses, averaged over each edge's carriers at 300 K", "program": "The DFT code and BoltzTraP2 26.3.1", "known_error": "We have no test on bands as narrow as its holes', whose masses depend strongly on the functional, and whose real carriers often hop as small polarons, while in our tests the electrons' masses of 12 semiconductors were 8% off HSE06's."}, "notes": ["A carrier's mass is the harmonic mean over directions.", "The distance to the next band is the least at one k-point, among the states within 0.1 eV of the edge.", "A density-of-states mass gives the effective density of states at 300 K, and can lie under the conductivity mass where a band isn't parabolic.", "The remaining notes are on the crystal's structure and ground state.", "The gap of a halide in r²SCAN+rVV10 is typically 25 to 35% too narrow, by our tests."], "structure": {"cell": {"a": 13.378, "c": 17.118}, "sites": [["Cs", "6a", 0, 0, 0.25], ["Cs", "18e", 0.3711, 0, 0.25], ["Ge", "6b", 0, 0, 0], ["Br", "36f", 0.0248, 0.1851, 0.4039]], "relaxed_in": "r²SCAN+rVV10", "starting_structure": "a guess, made by putting other elements into another crystal's structure, and relaxing or resizing it with learned potentials"}, "values": {"electron_mass_mₑ": 1.7, "electron_masses_by_direction_mₑ": {"in the ab plane": 1.4, "along c": 2.4}, "electron_density_of_states_mass_mₑ": 1.5, "effective_density_of_conduction_states_at_300_K_per_cm3": 4.5e+19, "conduction_bottom_at": "Γ", "distance_to_the_next_conduction_band_eV": 0.15, "hole_mass_mₑ": 6.2, "hole_masses_by_direction_mₑ": {"in the ab plane": 4.8, "along c": 16}, "hole_density_of_states_mass_mₑ": 6.2, "effective_density_of_valence_states_at_300_K_per_cm3": 3.9e+20, "valence_top_at": "Γ", "distance_to_the_next_valence_band_eV": 0.0}, "ground_state": {"method": "r²SCAN+rVV10", "program": "dft", "energy_above_hull_meV_per_atom": 18, "magnetic_order": "none"}, "run_times": {"this_property": ["r²SCAN+rVV10 single point with band energies, 6 runs (22 atoms, 3×3×3 k-mesh): from 10 s (bands at 5 k-points) to 2.0 min (bands at 320 k-points) on 16 vCPUs, summing to 5.3 min.", "BoltzTraP2, band interpolation and Boltzmann transport (22 atoms, 8 bands, 215 irreducible k-points): 4 s on 4 vCPUs (Intel Xeon).", "Together these used 85 vCPU-minutes."]}}